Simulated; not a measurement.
{"formula": "Y3AgSnSe7", "space_group": "P6_3", "property": "electric field gradients and quadrupole couplings", "method": {"name": "r²SCAN", "program": "dft", "known_error": "In our tests on 74 crystals, 83 quadrupole couplings of various elements lay typically 10% from the measured ones, and within 25% four times in five, though small ones can be far off."}, "notes": ["The gradients are for atoms at rest. Vzz is the tensor's principal value of largest size. A site's number counts its element's sites in the structure's order.", "Spin–orbit coupling is left out, which can move the gradients at and beside Sn. In our tests it moved some heavy elements' by next to nothing, and Bi's in Bi₂Se₃ by over half.", "The remaining notes are on the crystal's structure and ground state.", "r²SCAN puts Cu's and Ag's filled d levels too high, so such a compound's gap is typically 0.6 to 1.1 eV too narrow, and can close."], "caution": "The crystal's structure or ground state is in some doubt; see the notes after the results.", "structure": {"cell": {"a": 10.281, "c": 6.489}, "sites": [["Ag", "2a", 0, 0, 0], ["Y", "6c", 0.1537, 0.3606, 0.2965], ["Sn", "2b", "1/3", "2/3", 0.7281], ["Se", "2b", "1/3", "2/3", 0.1178], ["Se", "6c", 0.0821, 0.561, 0.5451], ["Se", "6c", 0.124, 0.2747, 0.874]], "relaxed_in": "r²SCAN", "starting_structure": "a guess, made by putting other elements into another crystal's structure, and relaxing or resizing it with learned potentials"}, "values": {"sites": {"Ag": {"Vzz_1e21_V_per_m2": 12.1, "asymmetry": 0.0, "Vzz_axis": "along c"}, "Y": {"Vzz_1e21_V_per_m2": -4.51, "asymmetry": 0.29}, "Sn": {"Vzz_1e21_V_per_m2": -2.58, "asymmetry": 0.0}, "Se1": {"Vzz_1e21_V_per_m2": 32.2, "asymmetry": 0.0}, "Se2": {"Vzz_1e21_V_per_m2": 26.1, "asymmetry": 0.11}, "Se3": {"Vzz_1e21_V_per_m2": 6.84, "asymmetry": 0.47}}}, "ground_state": {"method": "r²SCAN", "program": "dft", "energy_above_hull_meV_per_atom": 46, "magnetic_order": "none"}, "notes_on_the_results": {"notes": ["By Löwdin's projections, Ag's d orbitals hold 9.86 electrons, and dxy + dx²−y² − (dxz + dyz)/2 − dz² is −0.03, with z along the axis of Vzz. These counts move charge from anions to cations, so they compare only between sites with like neighbours, and to about 0.03 electron. A positive imbalance makes Vzz more positive, but uneven p orbitals, which aren't counted, often outweigh it.", "The remaining notes are on the crystal's structure and ground state.", "The crystal's relaxation moved far from the starting structure."]}, "run_times": {"this_property": ["r²SCAN single point with electric field gradients (24 atoms, 96 k-points): 27 s on 16 vCPUs (Intel Xeon).", "r²SCAN single point (24 atoms, 96 k-points): 42 s on 16 vCPUs (Intel Xeon).", "Together these used 18 vCPU-minutes."]}}